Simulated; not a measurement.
{"solid": "ScCl", "about": "A crystal that was tested as a rival to conductors in their atomic layer deposition. It may be unstable, or no solid at these temperatures. It was relaxed from a database's structure, with no shaking. No other forms were searched, so this needn't be the lowest or the usual one.", "method": "Plane-wave PAW DFT, with no Hubbard U or spin–orbit coupling. rev-vdW-DF2 made the structures, and the other functionals are single points on those. Each energy had a search for lower electronic states, and is extrapolated to no smearing. optB88-vdW is close kin to rev-vdW-DF2, so their agreement shows little, and RPBE has no dispersion, which leaves layered and molecular crystals strained or unbound. Every functional's thermal terms come from rev-vdW-DF2's harmonic phonons (by phonopy), at a fixed volume, with no electronic, magnetic or configurational entropy. Melting, sublimation and other changes of phase are ignored.", "lab_check": "This sort of solid hasn't been checked against measurements here.", "formation_in_eV_an_atom": {"from": "solid Sc and Cl₂ as an ideal gas at 1 bar", "static_energy": {"rev-vdW-DF2": -1.574, "r²SCAN+rVV10": -1.744, "optB88-vdW": -1.637, "RPBE": -1.368}, "agreement_on_that": "The methods agree on the sign, and range over 0.38 eV an atom, or 24% of their mean.", "enthalpy_at_298_K": {"rev-vdW-DF2": -1.565, "r²SCAN+rVV10": -1.734, "optB88-vdW": -1.627, "RPBE": -1.358}, "free_energy_at_200_°C": {"rev-vdW-DF2": -1.372, "r²SCAN+rVV10": -1.541, "optB88-vdW": -1.435, "RPBE": -1.165}, "free_energy_at_300_°C": {"rev-vdW-DF2": -1.333, "r²SCAN+rVV10": -1.502, "optB88-vdW": -1.396, "RPBE": -1.126}, "free_energy_at_400_°C": {"rev-vdW-DF2": -1.294, "r²SCAN+rVV10": -1.463, "optB88-vdW": -1.357, "RPBE": -1.088}}, "in_rev-vdW-DF2": {"space_group": "R-3m (166)", "volume_in_Å³_an_atom": 22.99, "shortest_distances_in_Å": {"Cl–Sc": 2.581, "Sc–Sc": 3.211}, "structure": {"cell": {"a_Å": 3.461, "b_Å": 3.461, "c_Å": 9.086, "alpha": 79.021, "beta": 79.021, "gamma": 60.0}, "fractional_positions": "Sc 0.7861 0.7861 0.6418; Sc 0.2139 0.2139 0.3582; Cl 0.6087 0.6087 0.1739; Cl 0.3913 0.3913 0.8261"}, "phonons": {"atoms_in_the_supercell": 28, "highest_in_cm⁻¹_with_no_LO–TO_splitting": 341, "zero_point_energy_in_eV_an_atom": 0.032, "entropy_at_298_K_in_J/K_a_mole_of_formula_units": 66.1}}, "moments_in_μB": {"rev-vdW-DF2": {"largest_on_an_atom": 0.68, "net_a_formula_unit": 0.73}, "r²SCAN+rVV10": {"largest_on_an_atom": 0.78, "net_a_formula_unit": 0.84}, "optB88-vdW": {"largest_on_an_atom": 0.68, "net_a_formula_unit": 0.74}, "RPBE": {"largest_on_an_atom": 0.77, "net_a_formula_unit": 0.75}}, "doubts": ["Only collinear magnetic orders that fit this cell were searched. Without a U these functionals describe such a salt's open d shells poorly.", "Some of these results are doubtful; see the notes after them."], "notes_on_the_results": {"doubts": ["r²SCAN+rVV10's value counts from a magnetic state of Sc, which has no moment in rev-vdW-DF2."]}, "run_times": ["rev-vdW-DF2 relaxation of a crystal, 2 runs (4 atoms): 8 s each on 16 vCPUs (AMD EPYC).", "rev-vdW-DF2 single point, with a search for lower electronic states, 2 runs (4 atoms): 14 to 16 s each on 16 vCPUs (AMD EPYC).", "r²SCAN+rVV10 single point, with a search for lower electronic states (4 atoms): 29 s on 16 vCPUs (AMD EPYC).", "optB88-vdW single point, with a search for lower electronic states (4 atoms): 10 s on 16 vCPUs (AMD EPYC).", "RPBE single point, with a search for lower electronic states (4 atoms): 29 s on 16 vCPUs (AMD EPYC).", "rev-vdW-DF2 forces for phonopy's finite displacements, in the DFT code (28 atoms): 76 s on 16 vCPUs (AMD EPYC)."]}